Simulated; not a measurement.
{"formula": "Ba4AgInSe6", "space_group": "P2_1/c", "property": "orbital make-up of the electronic states", "method": {"name": "r²SCAN+rVV10, with Löwdin's projections of the states", "program": "our DFT code", "known_error": "In our tests on 61 crystals, our DFT code and VASP agreed within 0.05 eV on a centre and 1 point on a share nine times in ten, but another choice of orbitals often changes a share by 10 to 60% of itself, and typically moves a centre by 0.1 eV, or by 0.3 for an early metal's d and 0.7 for a metal's p."}, "notes": ["Our DFT code projects the states on free atoms' orbitals, made orthogonal by Löwdin's method, and our own script averages over energy, so counts and shares are approximate.", "A shell's centre is the mean energy of the middle 80% of its filled states, over all its element's atoms, and its marks are the means around their 10% and 90% points. Its count includes its share of the bonds, so a formally empty shell has one too.", "Energies are from the valence-band top, and states are counted down to −12 eV, or −17 for Ba 5p, In 5s, In 5p and Se 4p. A shell may have gaps between its marks, so its centre is a mean and needn't be a level. Weight in a distant band can pull a mark far out, and the centre too.", "The shares of the highest filled and the lowest empty state are means over any states that are degenerate with them. Those within 0.3 eV can differ, since a flatter band nearby can outweigh that state.", "The rest of the states lies in shells that aren't named, such as most elements' outer s, or in no orbital, as between the atoms. At the lowest empty state it is so large that the named shells are a poor description. Most metals' empty p shells aren't projected on, so their neighbours' counts and shares take in part of that weight.", "The empty d shell of Ba is projected on for the shares, and not for the counts.", "The d shell of Ba is wide enough to take in part of the neighbours' states, so its weight in the filled states can be too high.", "These states are calculated without spin–orbit coupling, which would split Ba 5p, In 5p and Se 4p.", "The remaining notes are on the crystal's structure and ground state.", "r²SCAN+rVV10 puts Cu's and Ag's filled d levels too high, so such a compound's gap is typically 0.6 to 1.1 eV too narrow, and can close."], "values": {"filled_shells": {"Ag 4d": {"electrons_per_atom": 9.9, "centre_eV": -3.27, "lower_mark_eV": -3.7, "upper_mark_eV": -1.3}, "Ba 5p": {"electrons_per_atom": 6.0, "centre_eV": -12.56, "lower_mark_eV": -13.2, "upper_mark_eV": -11.5}, "In 5s": {"electrons_per_atom": 1.0, "centre_eV": -6.46, "lower_mark_eV": -12.9, "upper_mark_eV": -5.0}, "In 5p": {"electrons_per_atom": 1.8, "centre_eV": null, "lower_mark_eV": null, "upper_mark_eV": -2.2}, "Se 4p": {"electrons_per_atom": 5.2, "centre_eV": -1.76, "lower_mark_eV": -3.8, "upper_mark_eV": -0.6}}, "shares_within_0.3_eV_of_the_valence_band_top_percent": {"Se 4p": 77, "Ag 4d": 12, "Ba 5d": 7, "the rest": 4}, "shares_within_0.3_eV_of_the_conduction_band_bottom_percent": {"Se 4p": 25, "In 5s": 24, "Ba 5d": 10, "In 5p": 4, "Ag 4d": 1, "the rest": 37}, "shares_of_the_highest_filled_state_percent": {"Se 4p": 80, "Ag 4d": 10, "Ba 5d": 7, "the rest": 3}, "shares_of_the_lowest_empty_state_percent": {"In 5s": 22, "Se 4p": 20, "Ba 5d": 5, "In 5p": 4, "the rest": 49}}, "structure": {"cell": {"a": 9.02, "b": 9.198, "c": 18.445, "beta": 104.12}, "sites": [["Ag", "4e", 0.0604, 0.1302, 0.3645], ["Ba", "4e", 0.0985, 0.7439, 0.4599], ["Ba", "4e", 0.2182, 0.5781, 0.7135], ["Ba", "4e", 0.2553, 0.0753, 0.7863], ["Ba", "4e", 0.3882, 0.241, 0.0386], ["In", "4e", 0.444, 0.6221, 0.1335], ["Se", "4e", 0.014, 0.6925, 0.281], ["Se", "4e", 0.092, 0.1111, 0.9301], ["Se", "4e", 0.1808, 0.0081, 0.598], ["Se", "4e", 0.3328, 0.5132, 0.9027], ["Se", "4e", 0.4122, 0.6224, 0.5729], ["Se", "4e", 0.4865, 0.1855, 0.2254]], "relaxed_in": "r²SCAN+rVV10", "starting_structure": "a guess, made by putting other elements into another crystal's structure, and relaxing or resizing it with learned potentials"}, "ground_state": {"method": "r²SCAN+rVV10", "program": "our DFT code", "energy_above_hull_meV_per_atom": 0, "magnetic_order": "none"}, "notes_on_the_results": {"notes": ["Part of In 5p lies far down, among the s bands, which pull its lower mark down to −13.0 eV, and can pull its centre too, which comes out at −5.64 eV, so neither is given as a value.", "The highest energy at which Ba 5p holds most of the states is −12.08 eV, with no empty range between that and the next filled states."]}, "run_times": {"this_property": ["Our DFT code, r²SCAN+rVV10 single point with density of states, 2 runs (48 atoms, 3×3×3 k-mesh, 168-point k-mesh for the density of states): 14 to 15 min each on 16 vCPUs (Intel Xeon).", "Of these, the runs added for the analysis of the shells (methods run: r²SCAN+rVV10) used 3.9 vCPU-hours.", "Of these, the runs added for the analysis of the band edges (methods run: r²SCAN+rVV10) used 3.6 vCPU-hours.", "A calculation may also rest on runs that weren't added for it."]}}